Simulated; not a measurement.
{"reaction": "Ga(CH3)3 + SiHCl → Ga(SiHClCH3)(CH3)2", "what": "Insertion in the gas: SiHCl inserts into the Ga–CH3 bond.", "about": "One reaction of two uncharged molecules in the gas. The first is a precursor for atomic layer or chemical vapour deposition, a fragment of one or the product of its earlier exchanges, and the other a co-reactant, etchant, by-product or radical that it may meet. Such reactions run where doses overlap, and are only analogues of those on a surface. The reaction was listed by rule, so the same pair may react faster in another way, and its molecules may never have been made. Each is taken as a monomer, though some, such as BH3 and many of Al's, dimerise. Formulas show which atoms are joined, and no multiple bonds.", "method": {"program": "PySCF 2.15.1, in Gaussian basis sets with density fitting. Elements beyond Kr have scalar-relativistic core potentials, and lighter ones no relativity.", "search": "The learned potential OrbMol-v2 searched each molecule's shapes, conformers and spins. It sought the path from random guesses with the bonds half made, and by drawing the free molecules together, and followed each saddle down on both sides. Isomers of one complex are taken to interconvert freely.", "structures": "The lowest few forms of each molecule and the lowest path's saddles were relaxed in ωB97X-D3(BJ), in def2-TZVP with def2-SVP on C and H. So were that path's intermediates, and the reactants' complex and the deepest one where the potential binds them by over 34 kJ/mol, in one whole spin. That functional also gave the harmonic vibrations (by finite differences), the dipoles, the Mayer bond orders and the Hirshfeld charges, whose free atoms are spherical, spin-restricted Hartree–Fock ones.", "energies": "Single points on those structures in def2-TZVPD, with no counterpoise correction. ωB97M-V is the main method, and each molecule has the spin that is lowest in it. Open shells are unrestricted, and so is a singlet saddle, pair's complex or molecule with a partly filled d shell, where ωB97X-D3(BJ) finds that lower. Those states were tested for stability only in that functional, from which the others start. The d⁰ molecules of Cr, Ru and Os were tested too, unless a doubt says otherwise, but are taken as open shells only where all four functionals prefer that by 8 kJ/mol or more, since exact exchange favours it. Other singlet molecules are restricted and untested. r²SCAN has no exact exchange, and usually puts barriers too low. Spin–orbit coupling is left out, but for the levels of free O, OH and halogen atoms, which are from separate first-order PBE0 runs in our DFT code.", "CCSD(T)": "On restricted Hartree–Fock orbitals with a frozen core, in def2-TZVPP, plus MP2's change on going to def2-QZVPP. It isn't extrapolated to a complete basis. Transition metals' outer s and p shells, and the d shells of Ga to Br and In to I, are correlated in these valence bases with no counterpoise correction, which overbinds their saddles and complexes (by up to 26 kJ/mol, or 39%, in a few tests in MP2).", "thermal_terms": "Ideal gases at 1 bar, of rigid rotors with unscaled harmonic vibrations, each in one conformer. The entropy of modes under about 100 cm⁻¹ is damped by Grimme's formula. All the methods share these terms.", "rates": "Transition-state theory from the free reactants over each saddle, with Eckart's tunnelling. That is in series with their meeting, as hard spheres 5 Å across, and with the products' parting, by detailed balance with such a meeting (or for a single product, with its falling apart at kT/h). They're forward rates, in the limit of high pressure, with any complex in a steady state. An error of 10 kJ/mol changes one eightfold at 300 °C. The shared entropies' error can be tenfold too, and isn't in the spread."}, "known_errors": ["Against measurements on small molecules, ωB97M-V missed three of our five marks. Its reaction enthalpies are off by 7 kJ/mol on average (8%) in 27 cases with no transition metal, which passed, and by 20 (24%) in 14 with one, which missed. Its 16 rates of abstraction are off threefold on average, which passed. Its 12 other rates are off twentyfold, and their changes between like cases by 106%, which missed. The worst are its only two of transition metals: Ti(NMe2)4 with NH3 is ten million times too slow, for no known reason, and Fe(CO)4 with H2, which changes spin, 20,000 times too fast. Its 20 activation energies are off by 7 kJ/mol (42%), which missed. In that order CCSD(T), which lacks that Ti case, is off by 6%, 16%, elevenfold, eightfold and 21%. Four more cases have no calculated rate. Nearly all the rates are of silanes and germanes, and none is of Mo, W, Ru, Rh or Ir, nor of an exchange between centres, a silylation, an addition to an oxo or a transfer of O.", "In 47 random cases with a rate, most of them small, a separate search from other random starts gave one over ten times higher in 1 (2%), by 300,000 times, and over ten times lower in 2.", "DFT refines only the potential's lowest saddle for a stage, unless that fails. "], "molecules": {"Ga(CH3)3": {"spin": "singlet", "reacting_bonds": ["Ga–C 1.97 Å, order 1.03"], "charges_e": ["Ga +0.52"], "dipole_D": 0.0, "symmetry_number": 6}, "SiHCl": {"spin": "singlet", "dipole_D": 1.05, "symmetry_number": 1}, "Ga(SiHClCH3)(CH3)2": {"spin": "singlet", "reacting_bonds": ["Ga–Si 2.40 Å, order 0.86", "Si–C 1.87 Å, order 1.13"], "charges_e": ["Ga +0.42", "Si +0.20"], "dipole_D": 2.4, "symmetry_number": 1}}, "the_parted_bond_in_the_product": "Ga–C 3.65 Å, order 0.00", "reaction_enthalpy_at_298_K_kJ_mol": {"ωB97M-V": -205.3, "PW6B95-D3(BJ)": -215.0, "PBE0-D3(BJ)": -230.1, "r²SCAN-D4": -232.3, "CCSD(T)": -209.1, "range": "27.0 kJ/mol, 12% of their mean size", "signs": "agree"}, "of_which_zero_point_kJ_mol": 12.9, "reaction_entropy_at_298_K_J_mol_K": -153.9, "ωB97M-V_reaction_free_energy_at_1_bar_kJ_mol": {"100 °C": -147.3, "200 °C": -131.1, "300 °C": -115.0, "400 °C": -99.0}, "paths": [{"whole_spin": "singlet", "tries": 64, "path": "The lowest found. A lower one may exist.", "stages": [{"no_barrier": "On the potential the free reactants can fall together into the product with no barrier. ωB97X-D3(BJ) single points at 26 places on that approach, from +2 to -251 kJ/mol over those molecules in their lowest spins, show none over 4 kJ/mol, though one between two of them wouldn't show, and that functional and basis tend to bind more than ωB97M-V does."}], "lowest_complexes_found": [{"what": "an intermediate that of the reacting bonds has only the old Ga–C and the new Si–C, off the path that was found", "enthalpy_over_the_free_reactants_at_298_K_kJ_mol": {"ωB97M-V": -73.1, "PW6B95-D3(BJ)": -80.4, "PBE0-D3(BJ)": -86.2, "r²SCAN-D4": -87.7, "range": "14.6 kJ/mol, 18% of their mean size", "signs": "agree"}, "entropy_at_298_K_J_mol_K": -171.7, "parting": ["Ga–C 2.41 Å, order 0.27"], "forming": ["Ga–Si 2.96 Å, order 0.11", "Si–C 2.00 Å, order 0.90"], "other_bonds_between_the_two": ["Ga–Cl 2.29 Å, order 0.61"], "charge_on_the_first_reactants_atoms_e": 0.16}]}], "rates": {"no_saddle": "The methods enter only by the reaction's free energy, so their agreement says nothing of the rate's error.", "°C": [100, 200, 300, 400], "log10_rate_constant_cm3_per_molecule_and_s": {"hard spheres": [-9.5, -9.4, -9.4, -9.3]}, "ωB97M-V_log10_chance_per_collision": [0.0, 0.0, 0.0, 0.0], "ωB97M-V_limited_at_300_°C_by": "the reactants' meeting, so this is only a ceiling, and the need to line up can make the real rate far lower"}, "doubts": ["A single product has to lose its energy in collisions, so at a reactor's low pressure the rate can be far lower, or the product may fall apart in another way."], "run_times": ["search over shapes, conformers and spins, with the learned potential OrbMol-v2, 3 runs (3 to 16 atoms): 14 to 27 s each on 4 vCPUs (AMD EPYC, Intel Xeon).", "ωB97X-D3(BJ) relaxations and vibrations, and single points in four functionals, in PySCF, 2 runs (3 to 13 atoms): 33 to 341 s each on 4 vCPUs (AMD EPYC, Intel Xeon).", "ωB97X-D3(BJ) relaxations and vibrations, and single points in four functionals, in PySCF (16 atoms): 914 s on 8 vCPUs (Intel Xeon).", "search for a reaction's path, with the learned potential OrbMol-v2 (16 atoms): 370 s on 16 vCPUs (AMD EPYC).", "ωB97X-D3(BJ) single points along a path, in PySCF (16 atoms): 337 s on 8 vCPUs (AMD EPYC).", "ωB97X-D3(BJ) relaxation of a complex, its vibrations, and single points in four functionals, in PySCF (16 atoms): 875 s on 8 vCPUs (AMD EPYC).", "CCSD(T) in a triple-zeta basis, and MP2 in that and a quadruple-zeta one, in PySCF (13 atoms): 567 s on 8 vCPUs (Intel Xeon).", "CCSD(T) in a triple-zeta basis, and MP2 in that and a quadruple-zeta one, in PySCF (3 atoms): 40 s on 4 vCPUs (AMD EPYC).", "CCSD(T) in a triple-zeta basis, and MP2 in that and a quadruple-zeta one, in PySCF (16 atoms): 1,842 s on 16 vCPUs (Intel Xeon)."]}